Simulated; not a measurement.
{"reaction": "CuCl + CH3OH → CuH(CH3O)Cl", "what": "Oxidative addition in the gas: the metal inserts into the O–H bond of CH3OH.", "about": "One reaction of two uncharged molecules in the gas. The first is a precursor for atomic layer or chemical vapour deposition, a fragment of one or the product of its earlier exchanges, and the other a co-reactant, etchant, by-product or radical that it may meet. Such reactions run where doses overlap, and are only analogues of those on a surface. The reaction was listed by rule, so the same pair may react faster in another way, and its molecules may never have been made. Each is taken as a monomer, though some, such as BH3 and many of Al's, dimerise. Formulas show which atoms are joined, and no multiple bonds.", "method": {"program": "PySCF 2.15.1, in Gaussian basis sets with density fitting. Elements beyond Kr have scalar-relativistic core potentials, and lighter ones no relativity.", "search": "The learned potential OrbMol-v2 searched each molecule's shapes, conformers and spins. It sought the path from random guesses with the bonds half made, and by drawing the free molecules together, and followed each saddle down on both sides. Isomers of one complex are taken to interconvert freely.", "structures": "The lowest few forms of each molecule and the lowest path's saddles were relaxed in ωB97X-D3(BJ), in def2-TZVP with def2-SVP on C and H. So were that path's intermediates, and the reactants' complex and the deepest one where the potential binds them by over 34 kJ/mol, in one whole spin. That functional also gave the harmonic vibrations (by finite differences), the dipoles, the Mayer bond orders and the Hirshfeld charges, whose free atoms are spherical, spin-restricted Hartree–Fock ones.", "energies": "Single points on those structures in def2-TZVPD, with no counterpoise correction. ωB97M-V is the main method, and each molecule has the spin that is lowest in it. Open shells are unrestricted, and so is a singlet saddle, pair's complex or molecule with a partly filled d shell, where ωB97X-D3(BJ) finds that lower. Those states were tested for stability only in that functional, from which the others start. The d⁰ molecules of Cr, Ru and Os were tested too, unless a doubt says otherwise, but are taken as open shells only where all four functionals prefer that by 8 kJ/mol or more, since exact exchange favours it. Other singlet molecules are restricted and untested. r²SCAN has no exact exchange, and usually puts barriers too low. Spin–orbit coupling is left out, but for the levels of free O, OH and halogen atoms, which are from separate first-order PBE0 runs in our DFT code.", "CCSD(T)": "On restricted Hartree–Fock orbitals with a frozen core, in def2-TZVPP, plus MP2's change on going to def2-QZVPP. It isn't extrapolated to a complete basis. Transition metals' outer s and p shells, and the d shells of Ga to Br and In to I, are correlated in these valence bases with no counterpoise correction, which overbinds their saddles and complexes (by up to 26 kJ/mol, or 39%, in a few tests in MP2).", "thermal_terms": "Ideal gases at 1 bar, of rigid rotors with unscaled harmonic vibrations, each in one conformer. The entropy of modes under about 100 cm⁻¹ is damped by Grimme's formula. All the methods share these terms.", "rates": "Transition-state theory from the free reactants over each saddle, with Eckart's tunnelling. That is in series with their meeting, as hard spheres 5 Å across, and with the products' parting, by detailed balance with such a meeting (or for a single product, with its falling apart at kT/h). They're forward rates, in the limit of high pressure, with any complex in a steady state. An error of 10 kJ/mol changes one eightfold at 300 °C. The shared entropies' error can be tenfold too, and isn't in the spread."}, "known_errors": ["Against measurements on small molecules, ωB97M-V missed three of our five marks. Its reaction enthalpies are off by 7 kJ/mol on average (8%) in 27 cases with no transition metal, which passed, and by 20 (24%) in 14 with one, which missed. Its 16 rates of abstraction are off threefold on average, which passed. Its 12 other rates are off twentyfold, and their changes between like cases by 106%, which missed. The worst are its only two of transition metals: Ti(NMe2)4 with NH3 is ten million times too slow, for no known reason, and Fe(CO)4 with H2, which changes spin, 20,000 times too fast. Its 20 activation energies are off by 7 kJ/mol (42%), which missed. In that order CCSD(T), which lacks that Ti case, is off by 6%, 16%, elevenfold, eightfold and 21%. Four more cases have no calculated rate. Nearly all the rates are of silanes and germanes, and none is of Mo, W, Ru, Rh or Ir, nor of an exchange between centres, a silylation, an addition to an oxo or a transfer of O.", "In 47 random cases with a rate, most of them small, a separate search from other random starts gave one over ten times higher in 1 (2%), by 300,000 times, and over ten times lower in 2.", "DFT refines only the potential's lowest saddle for a stage, unless that fails. "], "caution": "Some of these results are doubtful; see the notes after them.", "molecules": {"CuCl": {"spin": "singlet", "charges_e": ["Cu +0.42"], "dipole_D": 5.57, "symmetry_number": 1}, "CH3OH": {"spin": "singlet", "reacting_bonds": ["O–H 0.96 Å, order 0.98"], "charges_e": ["O -0.26"], "dipole_D": 1.78, "symmetry_number": 1}, "CuH(CH3O)Cl": {"spin": "triplet", "reacting_bonds": ["Cu–O 1.83 Å, order 0.72", "Cu–H 1.56 Å, order 0.72"], "charges_e": ["Cu +0.47"], "dipole_D": 5.11, "symmetry_number": 1}}, "the_parted_bond_in_the_product": "O–H 2.47 Å, order 0.04", "reaction_enthalpy_at_298_K_kJ_mol": {"ωB97M-V": 225.3, "PW6B95-D3(BJ)": 204.4, "PBE0-D3(BJ)": 191.3, "r²SCAN-D4": 112.5, "CCSD(T)": 232.6, "range": "120.1 kJ/mol, 62% of their mean size", "signs": "agree"}, "of_which_zero_point_kJ_mol": -16.7, "reaction_entropy_at_298_K_J_mol_K": -104.5, "ωB97M-V_reaction_free_energy_at_1_bar_kJ_mol": {"100 °C": 264.9, "200 °C": 276.1, "300 °C": 287.0, "400 °C": 297.8}, "paths": [{"whole_spin": "singlet", "tries": 240, "path": "The lowest found, which DFT didn't confirm whole, so it has no rate. A lower one may exist.", "stages": [{"no_saddle_in_DFT": "The potential has one between the reactants' complex and the product. DFT converged one from it, but its descents didn't reach those minima.", "electronic_energy_of_the_potentials_saddle_over_the_free_reactants_kJ_mol": {"ωB97M-V": 132.8, "PW6B95-D3(BJ)": 124.3, "PBE0-D3(BJ)": 113.9, "r²SCAN-D4": 39.4, "range": "93.4 kJ/mol, 91% of their mean size", "signs": "agree"}}], "lowest_complexes_found": [{"what": "the reactants' complex", "enthalpy_over_the_free_reactants_at_298_K_kJ_mol": {"ωB97M-V": -114.2, "PW6B95-D3(BJ)": -111.1, "PBE0-D3(BJ)": -114.6, "r²SCAN-D4": -133.7, "range": "22.6 kJ/mol, 19% of their mean size", "signs": "agree"}, "entropy_at_298_K_J_mol_K": -129.9, "parting": ["O–H 0.96 Å, order 0.95"], "forming": ["Cu–O 1.96 Å, order 0.35", "Cu–H 2.51 Å, order 0.00"], "charge_on_the_first_reactants_atoms_e": -0.21}]}, {"whole_spin": "triplet", "tries": 240, "path": "The lowest found. A lower one may exist.", "stages": [{"saddle_between": "the reactants' complex and the product, by descents in DFT", "imaginary_mode_cm-1": "1420i", "enthalpy_over_the_free_reactants_at_298_K_kJ_mol": {"ωB97M-V": 279.2, "PW6B95-D3(BJ)": 261.5, "PBE0-D3(BJ)": 244.8, "r²SCAN-D4": 188.4, "CCSD(T)": 271.6, "range": "90.8 kJ/mol, 36% of their mean size", "signs": "agree"}, "of_which_zero_point_kJ_mol": -15.3, "entropy_at_298_K_J_mol_K": -122.2, "parting": ["O–H 1.34 Å, order 0.33"], "forming": ["Cu–O 1.91 Å, order 0.58", "Cu–H 1.75 Å, order 0.59"], "charge_on_the_first_reactants_atoms_e": 0.12, "spin_on_them": 1.18, "structure_Å": "Cu 0.00 0.00 0.00; Cl -1.19 1.66 0.46; C -1.25 -1.43 -2.16; H -2.25 -0.96 -2.15; H -0.56 -0.83 -2.77; H -1.33 -2.44 -2.59; O -0.80 -1.54 -0.80; H 0.53 -1.52 -0.70"}]}], "rates": {"whole_spin": "triplet", "caution": "The singlet path has no rate, and may lie lower, so the real rate may be far higher than the one given.", "°C": [100, 200, 300, 400], "log10_rate_constant_cm3_per_molecule_and_s": {"ωB97M-V": [-51.3, -43.1, -37.7, -33.9], "PW6B95-D3(BJ)": [-48.8, -41.2, -36.1, -32.5], "PBE0-D3(BJ)": [-46.5, -39.3, -34.6, -31.2], "r²SCAN-D4": [-38.5, -33.1, -29.5, -26.8], "CCSD(T)": [-50.2, -42.3, -37.0, -33.3], "range": [12.8, 10.0, 8.2, 7.1]}, "ωB97M-V_log10_chance_per_collision": [-41.9, -33.8, -28.5, -24.7], "ωB97M-V_limited_at_300_°C_by": "a saddle", "ωB97M-V_tunnelling_factor_at_the_highest_saddle": [4.5, 2.4, 1.8, 1.5]}, "doubts": ["A single product has to lose its energy in collisions, so at a reactor's low pressure the rate can be far lower, or the product may fall apart in another way.", "The singlet path has no rate, and may lie lower, so the real rate may be far higher than the one given.", "Some of these results are doubtful; see the notes after them."], "notes_on_the_results": {"caution": ["No singlet minimum was found for CuH(CH3O)Cl. In ωB97X-D3(BJ) every such start rearranged, the best to a form at least 351 kJ/mol lower, in which a new O–H bond has formed and a ligand has left the Cu. So the values below are for a high-lying triplet, and not for what the pair would really form."], "doubts": ["CCSD(T) is unsure for CuH(CH3O)Cl, whose T1 diagnostic is 0.059.", "In ωB97X-D3(BJ) CuH(CH3O)Cl has a singlet form at least 351 kJ/mol lower, in which a new O–H bond has formed and a ligand has left the Cu, so it may not last.", "The rate is the triplet path's, which the reactants in their lowest spins can reach only by a change of spin. That crossing wasn't calculated, and can make it far slower.", "At 100 °C and 1 bar a complex's free energy in ωB97M-V is 65 kJ/mol under both the free reactants' and the products'. So once collisions have cooled it the pair can be held there, and the products may come far more slowly than this rate, which counts only free reactants."]}, "run_times": ["search over shapes, conformers and spins, with the learned potential OrbMol-v2, 3 runs (2 to 8 atoms): 8 to 32 s each on 4 vCPUs (AMD EPYC).", "ωB97X-D3(BJ) relaxations and vibrations, and single points in four functionals, in PySCF, 2 runs (2 to 8 atoms): 22 to 1,172 s each on 16 vCPUs (AMD EPYC).", "ωB97X-D3(BJ) relaxations and vibrations, and single points in four functionals, in PySCF (6 atoms): 31 s on 4 vCPUs (AMD EPYC).", "search for a reaction's path, with the learned potential OrbMol-v2, 4 runs (8 atoms): 144 to 203 s each on 16 vCPUs (AMD EPYC).", "ωB97X-D3(BJ) saddle search and vibrations, and single points in four functionals, in PySCF, 2 runs (8 atoms): 851 to 1,245 s each on 4 vCPUs (AMD EPYC).", "ωB97X-D3(BJ) relaxation of a complex, its vibrations, and single points in four functionals, in PySCF (8 atoms): 222 s on 4 vCPUs (AMD EPYC).", "CCSD(T) in a triple-zeta basis, and MP2 in that and a quadruple-zeta one, in PySCF, 2 runs (8 atoms): 2,334 to 2,839 s each on 16 vCPUs (AMD EPYC).", "CCSD(T) in a triple-zeta basis, and MP2 in that and a quadruple-zeta one, in PySCF, 2 runs (2 to 6 atoms): 21 to 59 s each on 4 vCPUs (AMD EPYC)."]}